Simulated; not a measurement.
{"formula": "RbBeH3", "space_group": "P2_1/c", "property": "orbital make-up of the electronic states", "method": {"name": "r²SCAN, with Löwdin's projections of the states", "program": "our DFT code", "known_error": "In our tests on 61 crystals, our DFT code and VASP agreed within 0.05 eV on a centre and 1 point on a share nine times in ten, but another choice of orbitals often changes a share by 10 to 60% of itself, and typically moves a centre by 0.1 eV, or by 0.3 for an early metal's d and 0.7 for a metal's p."}, "notes": ["Our DFT code projects the states on free atoms' orbitals, made orthogonal by Löwdin's method, and our own script averages over energy, so counts and shares are approximate.", "A shell's centre is the mean energy of the middle 80% of its filled states, over all its element's atoms, and its marks are the means around their 10% and 90% points. Its count includes its share of the bonds, so a formally empty shell has one too.", "Energies are from the valence-band top, and states are counted down to −12 eV, or −17 for Rb 4p. A shell may have gaps between its marks, so its centre is a mean and needn't be a level. Weight in a distant band can pull a mark far out, and the centre too.", "The shares of the highest filled and the lowest empty state are means over any states that are degenerate with them. Those within 0.3 eV can differ, since a flatter band nearby can outweigh that state.", "These states are calculated without spin–orbit coupling, which would split Rb 4p.", "The remaining notes are on the crystal's structure and ground state.", "The gap in r²SCAN is typically 20 to 30% too narrow, by our tests."], "caution": "Some of these results are doubtful; see the notes after them.", "values": {"filled_shells": {"Rb 4p": {"electrons_per_atom": 6.0, "centre_eV": -9.55, "lower_mark_eV": -9.8, "upper_mark_eV": -9.4}, "H 1s": {"electrons_per_atom": 1.2, "centre_eV": -1.61, "lower_mark_eV": -4.8, "upper_mark_eV": -0.5}}, "shares_within_0.3_eV_of_the_valence_band_top_percent": {"H 1s": 67, "the rest": 33}, "shares_within_0.3_eV_of_the_conduction_band_bottom_percent": {"H 1s": 3, "the rest": 97}, "shares_of_the_highest_filled_state_percent": {"H 1s": 69, "the rest": 31}, "shares_of_the_lowest_empty_state_percent": {"H 1s": 14, "the rest": 86}}, "structure": {"cell": {"a": 6.123, "b": 5.041, "c": 11.044, "beta": 116.63}, "sites": [["Rb", "4e", 0.2248, 0.2436, 0.1805], ["Be", "4e", 0.3738, 0.6547, 0.9692], ["H", "4e", 0.2752, 0.7513, 0.5553], ["H", "4e", 0.2766, 0.7453, 0.3351], ["H", "4e", 0.3558, 0.1419, 0.4633]], "relaxed_in": "r²SCAN", "starting_structure": "a guess, made by putting other elements into another crystal's structure, and relaxing or resizing it with learned potentials"}, "ground_state": {"method": "r²SCAN", "program": "our DFT code", "energy_above_hull_meV_per_atom": 0, "magnetic_order": "none"}, "notes_on_the_results": {"notes": ["The highest energy at which Rb 4p holds most of the states is −9.36 eV, and the next band begins 3.80 eV above that.", "The rest of the states lies in shells that aren't named, such as most elements' outer s, or in no orbital, as between the atoms. At the conduction-band bottom it is so large that the named shells are a poor description. Most metals' empty p shells aren't projected on, so their neighbours' counts and shares take in part of that weight."]}, "run_times": {"this_property": ["Our DFT code, r²SCAN single point with density of states (20 atoms, 60 k-points, 594-point k-mesh for the density of states): 36 s on 16 vCPUs (Intel Xeon)."]}}